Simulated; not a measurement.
{"material": "P4/nmm Ba₂OTe(001) on Pnma SrCO₃(101)", "family": "junctions of semiconductors and insulators", "design": {"substrate": "SrCO3", "film": "Ba2OTe", "fit": 1}, "method": "One abrupt interface between two stoichiometric slabs in vacuum, at 0 K, with the film strained to the substrate. Indices are on the axes of each space group's standard setting. Each crystal was relaxed beforehand in r²SCAN+rVV10 in VASP. The learned potential PET-MAD ranked its faces and endings, and with D3 chose the arrangement, and but for magnetic metals and some other magnets set the film's thinning and inner displacements and each slab's far face, which DFT holds as they are. r²SCAN+rVV10 in our DFT code (PAW, 480 eV, dipole correction) relaxed up to 6 Å on each side of the interface, and the same atoms of each slab alone, for up to three pairs of endings. The values are those of the pair with the highest work of separation less the cost of its two cuts, which is the potential's less what the bare slabs gain in DFT. Band edges are those of the unstrained bulk crystals in HSE06, plus any spin–orbit shift from r²SCAN in VASP, lined up by the atoms' potentials in each slab's middle, and followed to the interface along any field there.", "check_against_measurements": {"summary": "The valence offsets were compared with published measurements on 103 pairs, whatever face was measured, and the conduction offsets on 40, many of them derived from measured gaps. They were 0.91 and 0.93 eV off (root mean square). Half of the valence offsets were within 0.38 eV, but 19 missed by over 1 eV, and the worst by 3.9 eV. Sorted afterwards, those with a face that is said to be made neutral by a partly filled plane, or with a warning of a field, did no better than predicting no change, and those with a gap of over 6 eV were about 1.2 eV off. The work and the dipole are unchecked. About a fifth of the library was added after this comparison: most of its magnets, ordered alloys and semimetals, every crystal of over 24 atoms, and those with Pr, Nd or a noble gas.", "properties": {"valence offset": {"bar": "missed, with a mean error in a change of 0.92 eV, against a bar of 0.35 and 1.76 for predicting no change", "least_change_taken_as_resolved": "0.95 eV"}, "conduction offset": {"bar": "missed, with a mean error in a change of 0.70 eV, against a bar of 0.35 and 1.42 for predicting no change", "least_change_taken_as_resolved": "0.95 eV"}}}, "warnings": ["Nothing tests how far the two crystals would react in time, or whether this interface could be grown. Other faces, endings or oxygen contents can give very different values."], "substrate": {"formula": "SrCO3", "space_group": "Pnma", "lattice_lengths_A": [5.914, 5.107, 8.407], "face": "(101)", "cells_in_the_ending": 1, "outer_planes_before_relaxing": "O₂, SrC at 0.3 Å, SrO₃ at 1.0 Å, C at 1.2 Å", "on_the_relaxed_bare_face": "each element's outermost atom lies at a depth of 0.0 Å for O, 0.3 Å for C and 0.5 Å for Sr", "hse06_gap_eV": 6.4, "r2scan_rvv10_gap_without_spin_orbit_coupling_eV": 5.05, "spin_orbit_coupling_included": true, "bare_ionisation_energy_eV": 6.77, "bare_electron_affinity_eV": 0.36}, "film": {"formula": "Ba2OTe", "space_group": "P4/nmm", "lattice_lengths_A": [5.042, 5.042, 9.982], "face": "(001)", "cells_in_the_ending": 1, "outer_planes_before_relaxing": "Ba, Te at 0.4 Å, O at 2.4 Å", "on_the_relaxed_bare_face": "each element's outermost atom lies at a depth of 0.0 Å for Ba, 0.3 Å for Te and 2.4 Å for O", "note": "The lattice lengths are the unstrained crystal's, and the bare levels the strained film's.", "hse06_gap_eV": 2.42, "r2scan_rvv10_gap_without_spin_orbit_coupling_eV": 2.1, "spin_orbit_coupling_included": true, "bare_ionisation_energy_eV": 4.47, "bare_electron_affinity_eV": 2.06}, "fit": "2 cells of Ba₂OTe(001) on 1 of SrCO₃(101), with [100] along [010], in 52.5 Å² and 112 atoms; the film is strained by +1.9% and +1.3% in the plane and −0.4% along its normal", "values": {"valence_offset_eV": 2.86, "conduction_offset_eV": -1.12, "work_of_separation_J_per_m2": 0.74, "shortest_distance_across_A": 2.82, "interface_dipole_eV": 0.57, "alignment": "straddling (type I), with the lower conduction edge in Ba₂OTe and the higher valence edge in Ba₂OTe"}, "standard_errors": {}, "definitions": {"valence_offset_eV": "The film's valence edge less the substrate's.", "conduction_offset_eV": "The film's conduction edge less the substrate's.", "work_of_separation_J_per_m2": "The energy to part the interface into two relaxed slabs, with the film still strained.", "shortest_distance_across_A": "The shortest distance between an atom of the substrate and one of the film.", "interface_dipole_eV": "How far joining raises the film's levels against the substrate's, from where a common vacuum level puts them."}, "search": ["the learned potential PET-MAD, with D3's dispersion, relaxed 32 placings, and has a work of separation of 0.82 J/m² for this one", "SrCO₃ ends, before relaxing and in one cell of its face, in O₂, SrC at 0.3 Å, SrO₃ at 1.0 Å, C at 1.2 Å", "Ba₂OTe ends, before relaxing and in one cell of its face, in Ba, Te at 0.4 Å, O at 2.4 Å"], "other_endings": [], "bonding": "shortest distance across 2.82 Å (Ba–O, the film's atom first); contacts within 1.17 times their covalent radii and 0.7 Å of both atoms' shortest: Ba–O 7.6 per nm² at 2.82–3.02 Å, Ba–C 1.9 per nm² at 3.05 Å, Te–Sr 3.8 per nm² at 3.22–3.59 Å", "structure": {"cell_A": [[5.107, 0.0, 0.0], [0.0, 10.279, 0.0], [0.0, 0.0, 50.4]], "symbols": "O O Sr C O O O Sr C O O C Sr O O O C Sr O O O O Sr C O O O Sr C O O C Sr O O O C Sr O O O O Sr C O O O Sr C O O C Sr O O O C Sr O O O O Sr C O O O Sr C O O C Sr O O O C Sr O O Ba Te O Ba Ba O Te Ba Ba Te O Ba Ba O Te Ba Ba Te O Ba Ba O Te Ba Ba Te O Ba Ba O Te Ba", "substrate_atoms": 80, "positions_from_the_learned_potential_A": [[4.95, 10.05, 6.69], [2.7, 10.06, 6.69], [1.27, 1.91, 7.17], [3.82, 0.29, 7.01], [0.16, 4.2, 7.52], [2.38, 4.18, 7.54], [3.83, 1.42, 7.67], [1.27, 8.33, 7.83], [1.28, 4.77, 7.79], [3.83, 7.77, 8.53], [1.28, 5.93, 8.4], [3.83, 8.76, 9.33], [3.83, 5.32, 9.31], [1.28, 1.89, 9.61], [4.94, 9.29, 9.72], [2.72, 9.29, 9.71], [1.28, 3.01, 10.24], [3.83, 1.37, 10.27], [0.16, 3.55, 10.58], [2.39, 3.55, 10.59], [4.94, 6.63, 11.47], [2.72, 6.63, 11.47], [1.28, 8.81, 11.8], [3.83, 7.15, 11.85], [0.16, 0.88, 12.34], [2.4, 0.88, 12.34], [3.83, 8.24, 12.54], [1.28, 4.82, 12.61], [1.28, 1.41, 12.71], [3.83, 4.31, 13.39], [1.28, 2.43, 13.5], [3.83, 5.33, 14.18], [3.83, 1.92, 14.29], [1.28, 8.77, 14.35], [4.95, 5.86, 14.56], [2.71, 5.86, 14.56], [1.28, 9.86, 15.04], [3.83, 8.21, 15.09], [0.16, 0.12, 15.42], [2.4, 0.12, 15.42], [4.95, 3.22, 16.31], [2.71, 3.22, 16.31], [1.28, 5.4, 16.64], [3.83, 3.75, 16.69], [0.16, 7.75, 17.17], [2.4, 7.75, 17.17], [3.83, 4.84, 17.38], [1.28, 1.41, 17.45], [1.28, 8.28, 17.55], [3.83, 0.91, 18.23], [1.28, 9.3, 18.34], [3.83, 1.93, 19.02], [3.83, 8.79, 19.12], [1.28, 5.37, 19.19], [4.95, 2.46, 19.39], [2.71, 2.46, 19.39], [1.28, 6.44, 19.91], [3.83, 4.82, 19.9], [0.16, 6.96, 20.3], [2.39, 6.96, 20.31], [4.95, 10.02, 21.22], [2.71, 10.02, 21.22], [1.28, 1.98, 21.38], [3.83, 0.3, 21.53], [0.17, 4.34, 22.03], [2.39, 4.33, 22.03], [3.83, 1.45, 22.11], [1.28, 8.24, 22.39], [1.28, 4.84, 22.42], [3.83, 7.67, 23.27], [1.28, 5.82, 23.26], [3.83, 8.66, 24.1], [3.83, 5.27, 23.96], [1.28, 1.69, 23.94], [4.95, 9.18, 24.48], [2.72, 9.18, 24.47], [1.28, 2.83, 24.54], [3.83, 1.26, 24.57], [0.16, 3.37, 24.88], [2.39, 3.37, 24.88], [3.83, 1.21, 43.71], [1.27, 3.78, 43.39], [3.83, 1.21, 41.34], [3.82, 3.78, 40.46], [1.27, 1.21, 40.45], [1.27, 3.77, 39.6], [3.82, 1.2, 37.51], [1.27, 3.77, 37.16], [3.82, 1.2, 33.84], [1.27, 3.77, 33.5], [3.82, 1.2, 31.41], [3.82, 3.78, 30.62], [1.27, 1.19, 30.52], [1.27, 3.82, 29.81], [3.82, 1.24, 27.81], [1.27, 3.9, 27.38], [3.83, 6.35, 43.71], [1.27, 8.92, 43.39], [3.83, 6.35, 41.34], [3.82, 8.91, 40.46], [1.27, 6.34, 40.45], [1.27, 8.91, 39.6], [3.82, 6.34, 37.51], [1.27, 8.91, 37.16], [3.82, 6.34, 33.84], [1.27, 8.91, 33.5], [3.82, 6.34, 31.41], [3.82, 8.93, 30.43], [1.27, 6.4, 30.53], [1.27, 8.91, 29.56], [3.83, 6.36, 27.49], [1.27, 8.93, 27.02]], "relaxed_positions_A": [[4.95, 10.05, 6.69], [2.7, 10.06, 6.69], [1.27, 1.91, 7.17], [3.82, 0.29, 7.01], [0.16, 4.2, 7.52], [2.38, 4.18, 7.54], [3.83, 1.42, 7.67], [1.27, 8.33, 7.83], [1.28, 4.77, 7.79], [3.83, 7.77, 8.53], [1.28, 5.93, 8.4], [3.83, 8.76, 9.33], [3.83, 5.32, 9.31], [1.28, 1.89, 9.61], [4.94, 9.29, 9.72], [2.72, 9.29, 9.71], [1.28, 3.01, 10.24], [3.83, 1.37, 10.27], [0.16, 3.55, 10.58], [2.39, 3.55, 10.59], [4.94, 6.63, 11.47], [2.72, 6.63, 11.47], [1.28, 8.81, 11.8], [3.83, 7.15, 11.85], [0.16, 0.88, 12.34], [2.4, 0.88, 12.34], [3.83, 8.24, 12.54], [1.28, 4.82, 12.61], [1.28, 1.41, 12.71], [3.83, 4.31, 13.39], [1.28, 2.43, 13.5], [3.83, 5.33, 14.18], [3.83, 1.92, 14.29], [1.28, 8.77, 14.35], [4.95, 5.86, 14.56], [2.71, 5.86, 14.56], [1.28, 9.86, 15.04], [3.83, 8.21, 15.09], [0.16, 0.12, 15.42], [2.4, 0.12, 15.42], [4.95, 3.22, 16.31], [2.71, 3.22, 16.31], [1.28, 5.4, 16.64], [3.83, 3.75, 16.69], [0.16, 7.75, 17.17], [2.4, 7.75, 17.17], [3.83, 4.84, 17.38], [1.28, 1.41, 17.45], [1.28, 8.28, 17.55], [3.83, 0.91, 18.23], [1.28, 9.3, 18.34], [3.83, 1.93, 19.02], [3.83, 8.79, 19.12], [1.28, 5.37, 19.19], [4.95, 2.46, 19.39], [2.71, 2.46, 19.39], [1.28, 6.45, 19.9], [3.83, 4.82, 19.93], [0.16, 6.97, 20.28], [2.39, 6.97, 20.28], [4.95, 10.04, 21.19], [2.71, 10.04, 21.19], [1.28, 1.98, 21.41], [3.83, 0.31, 21.51], [0.16, 4.34, 22.01], [2.39, 4.34, 22.01], [3.83, 1.45, 22.1], [1.28, 8.25, 22.42], [1.28, 4.85, 22.41], [3.83, 7.67, 23.23], [1.28, 5.83, 23.25], [3.83, 8.67, 24.06], [3.83, 5.28, 23.99], [1.28, 1.68, 23.95], [4.95, 9.19, 24.43], [2.71, 9.19, 24.43], [1.28, 2.84, 24.53], [3.83, 1.26, 24.58], [0.16, 3.38, 24.85], [2.39, 3.38, 24.85], [3.83, 1.22, 43.74], [1.28, 3.79, 43.42], [3.83, 1.22, 41.37], [3.82, 3.78, 40.49], [1.27, 1.21, 40.48], [1.27, 3.78, 39.62], [3.83, 1.21, 37.54], [1.27, 3.78, 37.19], [3.83, 1.21, 33.87], [1.27, 3.78, 33.52], [3.83, 1.21, 31.44], [3.83, 3.78, 30.65], [1.27, 1.19, 30.55], [1.27, 3.83, 29.8], [3.83, 1.23, 27.8], [1.28, 3.89, 27.39], [3.83, 6.36, 43.74], [1.28, 8.93, 43.42], [3.83, 6.36, 41.37], [3.82, 8.92, 40.49], [1.27, 6.35, 40.48], [1.27, 8.92, 39.62], [3.83, 6.35, 37.54], [1.27, 8.92, 37.19], [3.83, 6.35, 33.87], [1.27, 8.92, 33.52], [3.83, 6.35, 31.44], [3.83, 8.94, 30.47], [1.27, 6.4, 30.57], [1.27, 8.91, 29.57], [3.83, 6.38, 27.4], [1.27, 8.94, 27.07]], "largest_force_eV_per_A": 0.068}, "run_times": ["structure search with the learned potential PET-MAD and D3 (112 atoms): 450 s on 16 vCPUs (AMD EPYC).", "r²SCAN+rVV10 potentials and edges of a bulk crystal in our DFT code, 2 runs (8 to 20 atoms): 6 to 7 s each on 16 vCPUs (AMD EPYC).", "HSE06 band edges of a bulk crystal in our DFT code, 2 runs (8 to 20 atoms): 8 to 9 s each on 16 vCPUs (AMD EPYC).", "r²SCAN+rVV10 relaxation of a slab in our DFT code, 3 runs (32 to 112 atoms): 20 to 302 s each on 16 vCPUs (AMD EPYC).", "r²SCAN+rVV10 single point of a slab in our DFT code, 3 runs (32 to 112 atoms): 14 to 75 s each on 16 vCPUs (AMD EPYC)."]}